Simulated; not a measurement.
{"formula": "GdSc(BO3)2", "space_group": "R-3", "property": "magnetic ground state among collinear orders", "method": {"name": "r²SCAN", "program": "dft", "known_error": "On compounds whose moments are Gd's in our tests, it told rightly whether a magnet has a net moment or is an antiferromagnet in 74 of 88, and gave a net moment to 14 of the 68 antiferromagnets. Its competing phases and elements may have used any of our builds. Put on one zero, their energies agreed within 0.13 meV per atom in nine of ten, but about one magnetic run in fifty ended in another state."}, "notes": ["The moments are spins alone, and a site's is that within a sphere whose radius is about 0.4 of its atom's shortest bond.", "The gap in r²SCAN is typically 20 to 30% too narrow, by our tests."], "caution": "Some of these results are doubtful; see the notes after them.", "structure": {"cell": {"a": 4.898, "c": 16.097}, "sites": [["Gd", "3a", 0, 0, 0], ["Sc", "3b", 0, 0, 0.5], ["B", "6c", 0, 0, 0.2439], ["O", "18f", 0.0252, 0.2929, 0.2454]], "relaxed_in": "r²SCAN", "starting_structure": "a guess, made by putting other elements into another crystal's structure, and relaxing or resizing it with learned potentials"}, "values": {"magnetic_order": "ferromagnetic", "kind_of_order_is_decided_in_this_method": false, "net_moment_μB_per_formula_unit": 7.0, "magnetisation_T": 0.73, "site_moments_μB": {"Gd": 6.88}}, "ground_state": {"method": "r²SCAN", "program": "dft", "energy_above_hull_meV_per_atom": 14}, "notes_on_the_results": {"notes": ["The lowest orders that were compared lie within 1 meV per magnetic atom of each other, so in this method the crystal would order only below about 10 K, if at all, unless other pairs of spins couple more strongly.", "The magnetic order is undecided, since the lowest states are too close to rank with confidence. One of them has opposed spins and no net moment, and the values are for another.", "This is the lowest state found from four collinear starts. With the full k-points, and relaxed only where that promised a gain, the best other state, in which the share of Gd–Gd pairs that are opposed is none at 4.90 Å and all at 6.07 Å, lies within 0.1 meV per Gd of it. The gap depends on the order: in r²SCAN and on the same k-points, another state, with opposed spins and no net moment, has a gap that is 0.08 eV wider."]}}